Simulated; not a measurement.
{"material": "Pa-3 PdSb₂(100) on F-43m ScNiBi(100)", "family": "metals on semiconductors and insulators", "design": {"substrate": "ScNiBi", "film": "PdSb2", "fit": 1}, "method": "One abrupt interface between two stoichiometric slabs in vacuum, at 0 K, with the film strained to the substrate. Indices are on the axes of each space group's standard setting. Each crystal was relaxed beforehand in r²SCAN+rVV10 in VASP. The learned potential PET-MAD ranked its faces and endings, and with D3 chose the arrangement, and but for magnetic metals and some other magnets set the film's thinning and inner displacements and each slab's far face, which DFT holds as they are. r²SCAN+rVV10 in our DFT code (PAW, 480 eV, dipole correction) relaxed up to 6 Å on each side of the interface, and the same atoms of each slab alone, for up to three pairs of endings. The values are those of the pair with the highest work of separation less the cost of its two cuts, which is the potential's less what the bare slabs gain in DFT. Band edges are those of the unstrained bulk crystals in HSE06, plus any spin–orbit shift from r²SCAN in VASP, lined up by the atoms' potentials in each slab's middle, and followed to the interface along any field there.", "check_against_measurements": {"summary": "The barriers were compared with published measurements on 249 pairs, whatever face was measured and with a pair's two barriers related by its measured gap, and were 0.45 eV off for electrons and 0.53 for holes (root mean square), with the largest misses on wide gaps. Their differences between two substrates under one metal beat predicting none, though for electrons only narrowly without the gaps of over 5 eV, but those between two metals on one substrate didn't: they were 0.44 eV off against 0.38, though 70% of those measured at 0.2 eV or more had the right sign. The works were compared with those of 62 pairs, mostly from liquid drops on ceramics or glass and then raised by 28% (the median by which the solid metals' calculated surface energies exceed their liquids' measured surface tensions), and were 0.76 J/m² too high on average, most of all on nitrides, SiC and diamond, and their differences were worse than predicting none (1.04 against 0.54 J/m²). The dipole is unchecked. Where two metals' barriers were calculated to differ by 0.65 eV or more, the measured difference was typically a third of that, so a ranking of metals is the calculation's, and may not hold in real contacts. The 25 electron barriers that were calculated at 0.6 eV or less, with 1.5 eV or more for holes, were 0.5 eV too low on average. About a fifth of the library was added after this comparison: most of its magnets, ordered alloys and semimetals, every crystal of over 24 atoms, and those with Pr, Nd or a noble gas. Eleven electron barriers with those metals, seven of them Cr's, were then 0.77 eV off, or 0.43 without Cr on BN, which was 2.2 eV too low. Three more were stopped unfinished.", "properties": {"electron barrier": {"bar": "missed, with an error in a change of substrate of 0.63 eV, against a bar of 0.40 and 1.31 for predicting no change", "least_change_taken_as_resolved": "0.65 eV"}, "hole barrier": {"bar": "missed, with an error in a change of substrate of 0.80 eV, against a bar of 0.40 and 1.71 for predicting no change", "least_change_taken_as_resolved": "0.8 eV"}}, "failed": {"a barrier's change between two metals on one substrate": "an error of 0.44 eV, against a bar of 0.40 and 0.38 for predicting no change", "work of separation": "an error in a change of 1.04 J/m², against a bar of 0.45 and 0.54 for predicting no change"}}, "known_limit": "Against measurements of liquid metals on crystals with a gap, this method's works of separation did worse than predicting no change. They are those of ideal, clean faces, and can be many times the measured ones, above all on diamond, SiC and nitrides. Our DFT code often warns that a k-mesh, which is shifted off Γ, lacks the crystal's symmetry. For 107 bulk crystals with that warning, the HSE06 gaps were within 0.1 eV of VASP's. Its effect on the slabs is untested.", "warnings": ["Spin–orbit coupling may close or invert ScNiBi's gap, which these edges don't allow for, so they may be out by a few tenths of an eV.", "Nothing tests how far the two crystals would react in time, or whether this interface could be grown. Other faces, endings or oxygen contents can give very different values."], "caution": "Some of these results are doubtful; see the notes after them.", "substrate": {"formula": "ScNiBi", "space_group": "F-43m", "lattice_lengths_A": [6.195, 6.195, 6.195], "face": "(100)", "cells_in_the_ending": 2, "outer_planes_before_relaxing": "Ni, Sc₂Bi₂ at 1.5 Å", "on_the_relaxed_bare_face": "each element's outermost atom lies at a depth of 0.0 Å for Ni, 1.0 Å for Bi and 1.3 Å for Sc", "hse06_gap_eV": 0.2, "r2scan_rvv10_gap_without_spin_orbit_coupling_eV": 0.26, "spin_orbit_coupling_included": true, "bare_ionisation_energy_eV": 3.68, "bare_electron_affinity_eV": 3.47}, "film": {"formula": "PdSb2", "space_group": "Pa-3", "lattice_lengths_A": [6.495, 6.495, 6.495], "face": "(100)", "cells_in_the_ending": 1, "outer_planes_before_relaxing": "Sb₂, Pd₂ at 0.8 Å, Sb₂ at 1.6 Å", "on_the_relaxed_bare_face": "each element's outermost atom lies at a depth of 0.0 Å for Sb and 1.2 Å for Pd", "note": "The lattice lengths are the unstrained crystal's, and the bare levels the strained film's.", "bare_work_function_eV": 4.88}, "fit": "1 cell of PdSb₂(100) on 2 of ScNiBi(100), with [001] along [001], in 38.4 Å² and 72 atoms; the film is strained by −4.6% and −4.6% in the plane and +4.4% along its normal", "values": {"electron_barrier_eV": 0.34, "hole_barrier_eV": -0.13, "work_of_separation_J_per_m2": 1.64, "shortest_distance_across_A": 2.8, "interface_dipole_eV": 1.07}, "standard_errors": {"electron_barrier_eV": 0.2, "hole_barrier_eV": 0.2, "interface_dipole_eV": 0.2}, "definitions": {"electron_barrier_eV": "The substrate's conduction edge less the Fermi level.", "hole_barrier_eV": "The Fermi level less the substrate's valence edge.", "work_of_separation_J_per_m2": "The energy to part the interface into two relaxed slabs, with the film still strained.", "shortest_distance_across_A": "The shortest distance between an atom of the substrate and one of the film.", "interface_dipole_eV": "How far joining raises the film's levels against the substrate's, from where a common vacuum level puts them.", "standard_errors": "Rough allowances for tied endings, a field in a slab, charge in r²SCAN's bands or a semimetal's gap on the k-mesh. They aren't statistical, and leave out the method's own error."}, "search": ["the learned potential PET-MAD, with D3's dispersion, relaxed 32 placings, and has a work of separation of 1.74 J/m² for this one", "ScNiBi(100) is made neutral by a partly filled outer plane, and ends, before relaxing and in 2 cells of its face, in Ni, Sc₂Bi₂ at 1.5 Å", "PdSb₂ ends, before relaxing and in one cell of its face, in Sb₂, Pd₂ at 0.8 Å, Sb₂ at 1.6 Å"], "other_endings": [], "bonding": "shortest distance across 2.80 Å (Pd–Ni, the film's atom first); contacts within 1.17 times their covalent radii and 0.7 Å of both atoms' shortest: Pd–Ni 2.6 per nm² at 2.80 Å, Sb–Ni 7.8 per nm² at 2.82–2.89 Å, Sb–Sc 5.2 per nm² at 2.86–2.89 Å", "structure": {"cell_A": [[4.381, 4.381, 0.0], [-4.381, 4.381, 0.0], [0.0, 0.0, 51.2]], "symbols": "Ni Sc Bi Sc Bi Ni Ni Sc Bi Sc Bi Ni Ni Sc Bi Sc Bi Ni Ni Sc Bi Sc Bi Ni Ni Sc Bi Sc Bi Ni Ni Sc Bi Sc Bi Ni Ni Sc Bi Sc Bi Ni Ni Sc Bi Sc Bi Ni Sb Sb Pd Pd Sb Sb Sb Sb Pd Pd Sb Sb Sb Sb Pd Pd Sb Sb Sb Sb Pd Pd Sb Sb", "substrate_atoms": 48, "positions_from_the_learned_potential_A": [[2.18, 4.38, 6.77], [2.19, 2.29, 8.07], [-0.14, 4.39, 7.81], [2.19, 6.49, 8.07], [-4.25, 4.39, 7.81], [-0.0, 2.19, 9.51], [-0.0, 6.58, 9.51], [-0.0, 0.0, 11.0], [2.19, 6.57, 11.08], [-0.0, 4.38, 11.0], [2.19, 2.19, 11.08], [2.19, 4.38, 12.59], [-2.19, 4.38, 12.59], [2.19, 2.19, 14.13], [0.0, 4.38, 14.13], [-2.19, 2.19, 14.13], [-0.0, 8.76, 14.13], [0.0, 2.19, 15.68], [0.0, 6.57, 15.68], [-4.38, 4.38, 17.23], [2.19, 6.57, 17.23], [0.0, 4.38, 17.23], [2.19, 2.19, 17.23], [2.19, 4.38, 18.78], [-2.19, 4.38, 18.78], [2.19, 2.19, 20.33], [-0.0, 4.38, 20.33], [2.19, 6.57, 20.33], [4.38, 4.38, 20.33], [0.0, 2.19, 21.88], [0.0, 6.57, 21.88], [-4.38, 4.38, 23.43], [2.19, 6.57, 23.43], [0.0, 4.38, 23.43], [2.19, 2.19, 23.43], [2.19, 4.38, 24.98], [-2.19, 4.38, 24.98], [-2.2, 6.56, 26.56], [0.01, 4.38, 26.49], [-2.19, 2.2, 26.55], [4.37, 4.38, 26.49], [0.0, 2.19, 28.05], [-0.01, 6.57, 28.03], [0.02, 8.74, 29.53], [2.17, 6.54, 29.71], [-0.07, 4.39, 29.51], [2.19, 2.21, 29.74], [-2.22, 4.33, 31.33], [-1.53, 6.25, 44.43], [-2.71, 3.06, 44.43], [-0.55, 4.09, 43.23], [3.88, 4.03, 43.24], [0.69, 1.87, 42.56], [1.67, 5.28, 42.55], [-0.6, 7.32, 40.9], [-1.65, 3.99, 40.89], [1.6, 6.19, 39.98], [1.6, 1.81, 39.98], [-0.58, 0.68, 39.05], [0.47, 4.01, 39.04], [-1.7, 6.21, 37.55], [-2.74, 2.86, 37.52], [-0.58, 4.03, 36.58], [3.82, 4.0, 36.6], [0.54, 1.83, 35.71], [1.62, 5.13, 35.63], [-0.57, 7.24, 34.16], [-1.69, 4.01, 34.08], [1.66, 6.18, 33.19], [1.57, 1.84, 33.3], [-0.43, 0.55, 32.29], [0.43, 4.04, 32.29]], "relaxed_positions_A": [[2.18, 4.38, 6.77], [2.19, 2.29, 8.07], [-0.14, 4.39, 7.81], [2.19, 6.49, 8.07], [-4.25, 4.39, 7.81], [-0.0, 2.19, 9.51], [-0.0, 6.58, 9.51], [-0.0, 0.0, 11.0], [2.19, 6.57, 11.08], [-0.0, 4.38, 11.0], [2.19, 2.19, 11.08], [2.19, 4.38, 12.59], [-2.19, 4.38, 12.59], [2.19, 2.19, 14.13], [0.0, 4.38, 14.13], [-2.19, 2.19, 14.13], [0.0, 8.76, 14.13], [0.0, 2.19, 15.68], [0.0, 6.57, 15.68], [-4.38, 4.38, 17.23], [2.19, 6.57, 17.23], [0.0, 4.38, 17.23], [2.19, 2.19, 17.23], [2.19, 4.38, 18.78], [-2.19, 4.38, 18.78], [2.19, 2.19, 20.33], [0.0, 4.38, 20.33], [2.19, 6.57, 20.33], [4.38, 4.38, 20.33], [0.0, 2.19, 21.88], [0.0, 6.57, 21.88], [-4.38, 4.38, 23.43], [2.19, 6.57, 23.43], [0.0, 4.38, 23.43], [2.19, 2.19, 23.43], [2.19, 4.38, 24.98], [-2.19, 4.38, 24.98], [-2.2, 6.56, 26.56], [0.01, 4.38, 26.49], [-2.19, 2.21, 26.55], [4.37, 4.38, 26.5], [0.01, 2.19, 28.07], [-0.02, 6.57, 28.04], [0.01, 8.75, 29.55], [2.15, 6.54, 29.68], [-0.07, 4.38, 29.53], [2.2, 2.21, 29.72], [-2.23, 4.3, 31.37], [-1.54, 6.23, 44.47], [-2.71, 3.04, 44.47], [-0.56, 4.08, 43.27], [3.88, 4.01, 43.28], [0.68, 1.86, 42.6], [1.67, 5.27, 42.6], [-0.61, 7.3, 40.94], [-1.66, 3.97, 40.93], [1.59, 6.17, 40.02], [1.59, 1.8, 40.02], [-0.59, 0.67, 39.09], [0.47, 4.0, 39.09], [-1.71, 6.21, 37.6], [-2.75, 2.85, 37.57], [-0.6, 4.01, 36.63], [3.81, 3.98, 36.64], [0.55, 1.8, 35.78], [1.59, 5.12, 35.71], [-0.54, 7.3, 34.19], [-1.61, 4.02, 34.11], [1.69, 6.19, 33.29], [1.61, 1.82, 33.36], [-0.43, 0.6, 32.33], [0.49, 4.04, 32.32]], "largest_force_eV_per_A": 0.012}, "notes_on_the_results": {"warnings": ["ScNiBi's bare levels, and so the dipole, are those of its partly filled plane, and may be far from a real surface's. So may the line-up, where the crystals hardly bond.", "The Fermi level has reached r²SCAN's own valence band, whose carriers hold it back, so the barriers are less sure. The edges are read just behind the relaxed atoms.", "A negative barrier's size isn't reliable, since the edges were corrected after the charge had settled, and the k-mesh misses the band's extremum. It means that there is little or no barrier, and that the other is about the gap."]}, "run_times": ["structure search with the learned potential PET-MAD and D3 (72 atoms): 148 s on 16 vCPUs (AMD EPYC).", "r²SCAN+rVV10 potentials and edges of a bulk crystal in our DFT code (3 atoms): 10 s on 16 vCPUs (AMD EPYC).", "HSE06 band edges of a bulk crystal in our DFT code (3 atoms): 7 s on 16 vCPUs (AMD EPYC).", "r²SCAN+rVV10 relaxation of a slab in our DFT code, 3 runs (24 to 72 atoms): 76 to 392 s each on 16 vCPUs (AMD EPYC).", "r²SCAN+rVV10 single point of a slab in our DFT code, 3 runs (24 to 72 atoms): 54 to 222 s each on 16 vCPUs (AMD EPYC, Intel Xeon)."]}